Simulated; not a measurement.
{"series": "Diffusion of Cu in place of Ru, with one Ru vacancy, along interfaces of RuAl (CsCl type)", "what_changes": "the liner or cap", "about": "These values are gathered from the members' own records, and the series may have further members that aren't given here. A pair of members is compared in the methods that have both. The methods disagree on it if two put it in opposite orders, each by more than any stated margin, and it's otherwise too close to tell if one is within that margin. Signs are counted likewise. A percentage is null where the mean size is within the margin. Agreement between methods doesn't show that they're right.", "quantities": [{"quantity": "migration barrier in the easiest direction, in eV", "methods_and_checks": ["r²SCAN forms and saddles in the DFT code, from a learned potential's search, with the other methods as single points on those structures, scaled to their own lattices. They're at 0 K, with one defect in a small periodic cell. Each migration barrier counts from the lowest state in its own cell, so an interface that binds the mover can have a higher one than the crystal and still carry more. A migration barrier leaves out the cost of forming the defect. Antisites weren't sought beside a guest, while one of the host's own defects stands for any small group that was found with that atom less or more. Guests weren't tried inside the liner or cap. This sort missed its lab check, of activation energies along wires' interfaces. Differences between liners or caps were off by 0.39 eV, or 128% of their measured size. Real liners and caps are often amorphous, and ours are crystals."], "members": [{"member": "coincidence interface of RuAl(110) with N-terminated TiN(111)", "note": "At the interface a lone Ru vacancy's lowest route passes through antisites in r²SCAN. Those weren't sought systematically beside the guest, so the guest's barrier may be too high, and its values don't compare with that vacancy's.", "r²SCAN": 4.44, "PBEsol": 4.31, "RPBE": 4.11}, {"member": "coincidence interface of RuAl(110) with O-terminated α-quartz SiO2(0001)", "note": "For Cu in place of Ru, with one Ru vacancy, at the interface: its route along [1-10] passes a form with an atom on another element's site, and such routes weren't sought systematically. For Cu in place of Ru, with one Ru vacancy, at the interface: in r²SCAN, the cell without the defect is magnetic, which may be an artefact. For Cu in place of Ru, with one Ru vacancy, at the interface: the final single point at its lowest form is magnetic, which lowers it by 0.09 eV in r²SCAN, and it wasn't relaxed in that state. For Cu in place of Ru, with one Ru vacancy, at the interface: the final single point at its highest point along [1-10] is magnetic, which lowers it by 0.07 eV in r²SCAN, and it wasn't relaxed in that state. The migration barrier in the easiest direction may be too high, as a route that might be lower wasn't finished. The clean interface already has Ru on sites of the crystal's Al (2.4 to 2.6 Å from the plane). Sites here are named by their atoms in the clean cell. So a guest or vacancy in such an atom's place is really on the other sublattice, and its binding includes that antisite's removal, while the other element in its place restores the crystal's order.", "r²SCAN": 3.23, "PBEsol": 3.21, "RPBE": 3.08}, {"member": "coincidence interface of RuAl(110) with Si-terminated 3C-SiC(111)", "r²SCAN": 3.34, "PBEsol": 3.22, "RPBE": 3.03}, {"member": "coincidence interface of RuAl(110) with Ta-terminated WC-type TaN(0001)", "r²SCAN": 2.88, "PBEsol": 2.9, "RPBE": 2.6}, {"member": "coincidence interface of RuAl(110) with Ti-terminated TiN(111)", "r²SCAN": 3.03, "PBEsol": 3.03, "RPBE": 2.72}], "agreement": {"margin": 0.05, "all methods": {"on_each_member's_sign": {"agree": 5, "disagree": 0}, "on_each_pair's_order": {"agree": 9, "disagree": 0, "too_close_to_tell": 1}}, "PBEsol against r²SCAN": {"on_each_member's_sign": {"agree": 5, "disagree": 0}, "on_each_pair's_order": {"agree": 9, "disagree": 0, "too_close_to_tell": 1}, "mean_difference": -0.05, "mean_absolute_difference_as_percent_of_the_mean_size": 1.7, "mean_absolute_difference_in_changes_between_members_as_percent_of_their_mean_size": 12.2}, "RPBE against r²SCAN": {"on_each_member's_sign": {"agree": 5, "disagree": 0}, "on_each_pair's_order": {"agree": 9, "disagree": 0, "too_close_to_tell": 1}, "mean_difference": -0.276, "mean_absolute_difference_as_percent_of_the_mean_size": 8.2, "mean_absolute_difference_in_changes_between_members_as_percent_of_their_mean_size": 11.4}}}, {"quantity": "segregation energy of the lowest state, in eV (negative where it's bound)", "methods_and_checks": ["r²SCAN forms and saddles in the DFT code, from a learned potential's search, with the other methods as single points on those structures, scaled to their own lattices. They're at 0 K, with one defect in a small periodic cell. Each migration barrier counts from the lowest state in its own cell, so an interface that binds the mover can have a higher one than the crystal and still carry more. A migration barrier leaves out the cost of forming the defect. Antisites weren't sought beside a guest, while one of the host's own defects stands for any small group that was found with that atom less or more. Guests weren't tried inside the liner or cap. This sort missed its lab check, of activation energies along wires' interfaces. Differences between liners or caps were off by 0.39 eV, or 128% of their measured size. Real liners and caps are often amorphous, and ours are crystals. The perfect crystal's energy, from which a segregation energy counts, is corrected to a cell of 432 sites, by r²SCAN's change there, in every method. "], "members": [{"member": "coincidence interface of RuAl(110) with N-terminated TiN(111)", "note": "At the interface a lone Ru vacancy's lowest route passes through antisites in r²SCAN. Those weren't sought systematically beside the guest, so the guest's barrier may be too high, and its values don't compare with that vacancy's.", "r²SCAN": -2.23, "PBEsol": -2.1, "RPBE": -2.09}, {"member": "coincidence interface of RuAl(110) with O-terminated α-quartz SiO2(0001)", "note": "For Cu in place of Ru, with one Ru vacancy, at the interface: its route along [1-10] passes a form with an atom on another element's site, and such routes weren't sought systematically. For Cu in place of Ru, with one Ru vacancy, at the interface: in r²SCAN, the cell without the defect is magnetic, which may be an artefact. For Cu in place of Ru, with one Ru vacancy, at the interface: the final single point at its lowest form is magnetic, which lowers it by 0.09 eV in r²SCAN, and it wasn't relaxed in that state. For Cu in place of Ru, with one Ru vacancy, at the interface: the final single point at its highest point along [1-10] is magnetic, which lowers it by 0.07 eV in r²SCAN, and it wasn't relaxed in that state. The migration barrier in the easiest direction may be too high, as a route that might be lower wasn't finished. The clean interface already has Ru on sites of the crystal's Al (2.4 to 2.6 Å from the plane). Sites here are named by their atoms in the clean cell. So a guest or vacancy in such an atom's place is really on the other sublattice, and its binding includes that antisite's removal, while the other element in its place restores the crystal's order.", "r²SCAN": -3.56, "PBEsol": -3.65, "RPBE": -3.58}, {"member": "coincidence interface of RuAl(110) with Si-terminated 3C-SiC(111)", "r²SCAN": -0.82, "PBEsol": -0.83, "RPBE": -0.77}, {"member": "coincidence interface of RuAl(110) with Ta-terminated WC-type TaN(0001)", "r²SCAN": -0.02, "PBEsol": -0.12, "RPBE": 0.0}, {"member": "coincidence interface of RuAl(110) with Ti-terminated TiN(111)", "r²SCAN": -0.06, "PBEsol": -0.21, "RPBE": -0.08}], "agreement": {"margin": 0.05, "all methods": {"on_each_member's_sign": {"agree": 4, "disagree": 0, "too_close_to_tell": 1}, "on_each_pair's_order": {"agree": 9, "disagree": 0, "too_close_to_tell": 1}}, "PBEsol against r²SCAN": {"on_each_member's_sign": {"agree": 4, "disagree": 0, "too_close_to_tell": 1}, "on_each_pair's_order": {"agree": 9, "disagree": 0, "too_close_to_tell": 1}, "mean_difference": -0.044, "mean_absolute_difference_as_percent_of_the_mean_size": 7.2, "mean_absolute_difference_in_changes_between_members_as_percent_of_their_mean_size": 7.0}, "RPBE against r²SCAN": {"on_each_member's_sign": {"agree": 4, "disagree": 0, "too_close_to_tell": 1}, "on_each_pair's_order": {"agree": 9, "disagree": 0, "too_close_to_tell": 1}, "mean_difference": 0.034, "mean_absolute_difference_as_percent_of_the_mean_size": 3.7, "mean_absolute_difference_in_changes_between_members_as_percent_of_their_mean_size": 4.2}}}, {"quantity": "migration barrier in the easiest direction less the perfect crystal's, in eV", "methods_and_checks": ["r²SCAN forms and saddles in the DFT code, from a learned potential's search, with the other methods as single points on those structures, scaled to their own lattices. They're at 0 K, with one defect in a small periodic cell. Each migration barrier counts from the lowest state in its own cell, so an interface that binds the mover can have a higher one than the crystal and still carry more. A migration barrier leaves out the cost of forming the defect. Antisites weren't sought beside a guest, while one of the host's own defects stands for any small group that was found with that atom less or more. Guests weren't tried inside the liner or cap. This sort missed its lab check, of activation energies along wires' interfaces. Differences between liners or caps were off by 0.39 eV, or 128% of their measured size. Real liners and caps are often amorphous, and ours are crystals."], "members": [{"member": "coincidence interface of RuAl(110) with N-terminated TiN(111)", "note": "At the interface a lone Ru vacancy's lowest route passes through antisites in r²SCAN. Those weren't sought systematically beside the guest, so the guest's barrier may be too high, and its values don't compare with that vacancy's.", "r²SCAN": 2.16, "PBEsol": 1.97, "RPBE": 2.0}, {"member": "coincidence interface of RuAl(110) with O-terminated α-quartz SiO2(0001)", "note": "For Cu in place of Ru, with one Ru vacancy, at the interface: its route along [1-10] passes a form with an atom on another element's site, and such routes weren't sought systematically. For Cu in place of Ru, with one Ru vacancy, at the interface: in r²SCAN, the cell without the defect is magnetic, which may be an artefact. For Cu in place of Ru, with one Ru vacancy, at the interface: the final single point at its lowest form is magnetic, which lowers it by 0.09 eV in r²SCAN, and it wasn't relaxed in that state. For Cu in place of Ru, with one Ru vacancy, at the interface: the final single point at its highest point along [1-10] is magnetic, which lowers it by 0.07 eV in r²SCAN, and it wasn't relaxed in that state. The migration barrier in the easiest direction may be too high, as a route that might be lower wasn't finished. The clean interface already has Ru on sites of the crystal's Al (2.4 to 2.6 Å from the plane). Sites here are named by their atoms in the clean cell. So a guest or vacancy in such an atom's place is really on the other sublattice, and its binding includes that antisite's removal, while the other element in its place restores the crystal's order.", "r²SCAN": 0.95, "PBEsol": 0.86, "RPBE": 0.97}, {"member": "coincidence interface of RuAl(110) with Si-terminated 3C-SiC(111)", "r²SCAN": 1.07, "PBEsol": 0.88, "RPBE": 0.92}, {"member": "coincidence interface of RuAl(110) with Ta-terminated WC-type TaN(0001)", "r²SCAN": 0.61, "PBEsol": 0.55, "RPBE": 0.49}, {"member": "coincidence interface of RuAl(110) with Ti-terminated TiN(111)", "r²SCAN": 0.75, "PBEsol": 0.68, "RPBE": 0.61}], "agreement": {"margin": 0.05, "all methods": {"on_each_member's_sign": {"agree": 5, "disagree": 0}, "on_each_pair's_order": {"agree": 9, "disagree": 0, "too_close_to_tell": 1}}, "PBEsol against r²SCAN": {"on_each_member's_sign": {"agree": 5, "disagree": 0}, "on_each_pair's_order": {"agree": 9, "disagree": 0, "too_close_to_tell": 1}, "mean_difference": -0.12, "mean_absolute_difference_as_percent_of_the_mean_size": 10.8, "mean_absolute_difference_in_changes_between_members_as_percent_of_their_mean_size": 11.1}, "RPBE against r²SCAN": {"on_each_member's_sign": {"agree": 5, "disagree": 0}, "on_each_pair's_order": {"agree": 9, "disagree": 0, "too_close_to_tell": 1}, "mean_difference": -0.11, "mean_absolute_difference_as_percent_of_the_mean_size": 10.6, "mean_absolute_difference_in_changes_between_members_as_percent_of_their_mean_size": 11.4}}}, {"quantity": "activation energy of that mover's dilute flux in the easiest direction less the perfect crystal's, in eV (with the segregation energy counted)", "methods_and_checks": ["r²SCAN forms and saddles in the DFT code, from a learned potential's search, with the other methods as single points on those structures, scaled to their own lattices. They're at 0 K, with one defect in a small periodic cell. Each migration barrier counts from the lowest state in its own cell, so an interface that binds the mover can have a higher one than the crystal and still carry more. A migration barrier leaves out the cost of forming the defect. Antisites weren't sought beside a guest, while one of the host's own defects stands for any small group that was found with that atom less or more. Guests weren't tried inside the liner or cap. This sort missed its lab check, of activation energies along wires' interfaces. Differences between liners or caps were off by 0.39 eV, or 128% of their measured size. Real liners and caps are often amorphous, and ours are crystals. The perfect crystal's energy, from which a segregation energy counts, is corrected to a cell of 432 sites, by r²SCAN's change there, in every method. "], "members": [{"member": "coincidence interface of RuAl(110) with N-terminated TiN(111)", "note": "At the interface a lone Ru vacancy's lowest route passes through antisites in r²SCAN. Those weren't sought systematically beside the guest, so the guest's barrier may be too high, and its values don't compare with that vacancy's.", "r²SCAN": -0.07, "PBEsol": -0.14, "RPBE": -0.09}, {"member": "coincidence interface of RuAl(110) with O-terminated α-quartz SiO2(0001)", "note": "For Cu in place of Ru, with one Ru vacancy, at the interface: its route along [1-10] passes a form with an atom on another element's site, and such routes weren't sought systematically. For Cu in place of Ru, with one Ru vacancy, at the interface: in r²SCAN, the cell without the defect is magnetic, which may be an artefact. For Cu in place of Ru, with one Ru vacancy, at the interface: the final single point at its lowest form is magnetic, which lowers it by 0.09 eV in r²SCAN, and it wasn't relaxed in that state. For Cu in place of Ru, with one Ru vacancy, at the interface: the final single point at its highest point along [1-10] is magnetic, which lowers it by 0.07 eV in r²SCAN, and it wasn't relaxed in that state. The migration barrier in the easiest direction may be too high, as a route that might be lower wasn't finished. The clean interface already has Ru on sites of the crystal's Al (2.4 to 2.6 Å from the plane). Sites here are named by their atoms in the clean cell. So a guest or vacancy in such an atom's place is really on the other sublattice, and its binding includes that antisite's removal, while the other element in its place restores the crystal's order.", "r²SCAN": -2.61, "PBEsol": -2.79, "RPBE": -2.61}, {"member": "coincidence interface of RuAl(110) with Si-terminated 3C-SiC(111)", "r²SCAN": 0.24, "PBEsol": 0.05, "RPBE": 0.15}, {"member": "coincidence interface of RuAl(110) with Ta-terminated WC-type TaN(0001)", "r²SCAN": 0.59, "PBEsol": 0.43, "RPBE": 0.48}, {"member": "coincidence interface of RuAl(110) with Ti-terminated TiN(111)", "r²SCAN": 0.69, "PBEsol": 0.48, "RPBE": 0.53}], "agreement": {"margin": 0.05, "all methods": {"on_each_member's_sign": {"agree": 4, "disagree": 0, "too_close_to_tell": 1}, "on_each_pair's_order": {"agree": 9, "disagree": 0, "too_close_to_tell": 1}}, "PBEsol against r²SCAN": {"on_each_member's_sign": {"agree": 4, "disagree": 0, "too_close_to_tell": 1}, "on_each_pair's_order": {"agree": 9, "disagree": 0, "too_close_to_tell": 1}, "mean_difference": -0.162, "mean_absolute_difference_as_percent_of_the_mean_size": 19.3, "mean_absolute_difference_in_changes_between_members_as_percent_of_their_mean_size": 4.3}, "RPBE against r²SCAN": {"on_each_member's_sign": {"agree": 5, "disagree": 0}, "on_each_pair's_order": {"agree": 9, "disagree": 0, "too_close_to_tell": 1}, "mean_difference": -0.076, "mean_absolute_difference_as_percent_of_the_mean_size": 9.0, "mean_absolute_difference_in_changes_between_members_as_percent_of_their_mean_size": 5.6}}}]}